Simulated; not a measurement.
{"material": "I4₁/amd YSi₂(103) on P-3m1 GeSb₄Te₇(0001)", "family": "metals on semiconductors and insulators", "design": {"substrate": "GeSb4Te7", "film": "YSi2", "fit": 1}, "method": "Our DFT code. r²SCAN+rVV10 with PAW at 480 eV and a dipole correction, on two stoichiometric slabs that meet at one interface, in vacuum. A metal's slab is about 12 Å thick, and another's about 18 to 22 Å, or less in the densest crystals. The learned potential PET-MAD, with D3, thins the strained film, relaxes each slab's far face, and searches the placings of a few stored endings. It moves a magnetic metal, and some other magnets, only as a whole, and those thin as a usual metal does. For up to three pairs of endings, DFT then relaxes up to 6 Å on each side of the interface, with the rest of the film rigid, and the same atoms of each slab alone. The values are those of the pair with the highest work of separation less the cost of its two cuts, which is the potential's less what the bare slabs gain in DFT. Band edges are the unstrained bulk crystals' in HSE06, plus spin–orbit shifts from r²SCAN in VASP where an element is as heavy as Cu (in a magnet, only with Se, Br, Te or I). They are lined up by the atoms' potentials in each slab's middle, and followed to the interface along any field there. Where a metal's carriers enter r²SCAN's own bands, they are read just behind the relaxed atoms. The crystals were relaxed once beforehand in VASP's r²SCAN+rVV10, and PET-MAD ranked their faces.", "check_against_measurements": {"summary": "The barriers were compared with published measurements on 249 pairs, whatever face was measured and with a pair's two barriers related by its measured gap, and were 0.45 eV off for electrons and 0.53 for holes (root mean square), with the largest misses on wide gaps. Their differences between two substrates under one metal beat predicting none, though for electrons only narrowly without the gaps of over 5 eV, but those between two metals on one substrate didn't: they were 0.44 eV off against 0.38, though 70% of those measured at 0.2 eV or more had the right sign. The works were compared with those of 62 pairs, mostly from liquid drops on ceramics or glass and then raised by 28% (the median by which the solid metals' calculated surface energies exceed their liquids' measured surface tensions), and were 0.76 J/m² too high on average, most of all on nitrides, SiC and diamond, and their differences were worse than predicting none (1.04 against 0.54 J/m²). The dipole is unchecked. Where two metals' barriers were calculated to differ by 0.65 eV or more, the measured difference was typically a third of that, so a ranking of metals is the calculation's, and may not hold in real contacts. The 25 electron barriers that were calculated at 0.6 eV or less, with 1.5 eV or more for holes, were 0.5 eV too low on average. About a fifth of the library was added after this comparison: most of its magnets, ordered alloys and semimetals, every crystal of over 24 atoms, and those with Pr, Nd or a noble gas. Eleven electron barriers with those metals, seven of them Cr's, were then 0.77 eV off, or 0.43 without Cr on BN, which was 2.2 eV too low. Three more were stopped unfinished.", "properties": {"electron barrier": {"bar": "missed, with an error in a change of substrate of 0.63 eV, against a bar of 0.40 and 1.31 for predicting no change", "least_change_taken_as_resolved": "0.65 eV"}, "hole barrier": {"bar": "missed, with an error in a change of substrate of 0.80 eV, against a bar of 0.40 and 1.71 for predicting no change", "least_change_taken_as_resolved": "0.8 eV"}}, "failed": {"a barrier's change between two metals on one substrate": "an error of 0.44 eV, against a bar of 0.40 and 0.38 for predicting no change", "work of separation": "an error in a change of 1.04 J/m², against a bar of 0.45 and 0.54 for predicting no change"}}, "known_limit": "Against measurements of liquid metals on crystals with a gap, this method's works of separation did worse than predicting no change. They are those of ideal, clean faces, and can be many times the measured ones, above all on diamond, SiC and nitrides.", "no_result": "The band edges of bulk GeSb₄Te₇ couldn't be calculated, so no DFT was run on the interface. The electrons did not reach self-consistency.", "run_times": ["structure search with the learned potential PET-MAD and D3 (156 atoms): 246 s on 16 vCPUs (AMD EPYC).", "r²SCAN+rVV10 potentials and edges of a bulk crystal in our DFT code (12 atoms): 17 s on 16 vCPUs (AMD EPYC).", "HSE06 band edges of a bulk crystal in our DFT code (12 atoms): 36 s on 16 vCPUs (AMD EPYC).", "a step, with no result: 393 s on 16 vCPUs (AMD EPYC)."]}